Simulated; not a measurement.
{"property": "ideal tensile strength", "host": "InAs", "host_structure": "zinc-blende", "load": "tension along [1 0 0]", "hydrostatic_pressure_GPa": 8, "series": ["The ideal strength of zinc-blende InAs in tension along [1 0 0], by pressure"], "definition": "The crystal is stretched along [1 0 0], which is z, with its atoms and the other five stresses relaxed. The x axis is along [0 1 0]. The pressure, which is negative in tension, is applied first and kept. Strains are from that state, and stresses are beyond it. The ideal strength is the first peak of the true stress against the engineering strain, along a path that keeps the cell's periodicity and the symmetry that the load leaves. It is an upper bound for a crystal with no defects, and real ones usually fail far below it.", "method": "r²SCAN, PBEsol and RPBE each relaxed the crystal and followed its own path, in VASP 6.6.1 (a patched build), in a cell of 2 atoms with 4,096 k-points and Gaussian smearing of 0.1 eV. All values are from plane waves to 600 eV and the PAW datasets In_d_GW and As_d. Stresses were corrected for the basis's Pulay stress. An optimiser of ours relaxed whatever the load's symmetry leaves free, until what was left should change the stress by about 1% or 0.02 GPa, though a point, even the peak, can be some 6% high where the crystal is about to give way. The highest point was then nudged, within that symmetry, and relaxed again more tightly. A fall of under 2% or 0.03 GPa isn't counted as a peak. The peak is the highest calculated point, so its strain can be off by half a step, and its stress can be about 2% low. HSE06 is a single point at r²SCAN's peak, on 125 k-points. Its stress is the slope of its energy along that path, with r²SCAN's change to the finer mesh added, so it only estimates its own peak. The runs had no spin, and at the highest stress a start from parallel moments found no lower state. r²SCAN's path was tested near its highest stress, and further back if it was unstable there. The test took the phonons by finite displacements (Phonopy), at the 16 wavevectors of a supercell of 32 atoms with 64 k-points, and long waves in every direction from the elastic constants under that stress. It misses instabilities at other wavevectors, and any that has healed by that strain. Wavevectors are in the conventional cell's reciprocal vectors. Gaps are those on the k-mesh. There is no spin–orbit coupling, zero-point motion or temperature.", "known_errors": "Values of this sort haven't been checked against measurements. In a sample of cases, a finer k-mesh with less smearing moved most peaks by under 1%, but several metals' by up to 7%. Where a curve pauses, the mesh can also decide whether that pause counts as the first peak, and so change the value severalfold. Single points in a second code, our DFT code, on the same structures gave most peak stresses within 2%, and all over 1 GPa within 6%. Where PBEsol's peak was estimated in the same way as HSE06's, as a test, it missed that functional's own by 1% at the median, but by over 10% in a few cases.", "peak_stress_GPa": {"r2SCAN": 18.1, "PBEsol": 14.5, "RPBE": 14.0, "HSE06": 19.3}, "agreement": "The methods span 5.3 GPa, or 32% of their mean size.", "strain_at_the_peak_percent": {"r2SCAN": 30.0, "PBEsol": 26.5, "RPBE": 27.5}, "how_the_path_ends": {"r2SCAN, PBEsol and RPBE": "The stress passes through a smooth peak."}, "earlier_instability": "In r²SCAN the path becomes unstable at no more than 17.5% strain and 12.4 GPa, which is 68% of its highest stress, by a long elastic wave that runs along about (0.7, -0.7, 0) in x, y and z and moves the atoms along (0.7, 0.7, 0). Beyond that the crystal would leave this path. It may fail there, or turn into a less symmetric form that carries more, which wasn't followed.", "unstrained_crystal": {"space_group": "F-43m (216)", "conventional_cell_to_which_the_indices_refer": {"r2SCAN": {"a_ang": 5.893}, "PBEsol": {"a_ang": 5.867}, "RPBE": {"a_ang": 5.984}}, "structure_r2SCAN": {"cell_ang": [[2.947, 2.947, 0.0], [0.0, 2.947, 2.947], [2.947, 0.0, 2.947]], "atoms_ang": ["In 0.000 0.000 0.000", "As 1.473 1.473 1.473"]}}, "path_r2SCAN": {"columns": ["strain_percent", "stress_GPa", "enthalpy_meV_per_atom", "volume_change_percent", "strain_along_x_percent", "strain_along_y_percent", "the_In–As_bond_that_stretches_most_ang", "gap_eV"], "rows": ["0.0 | 0.0 | 0.0 | 0.0 | 0.0 | 0.0 | 2.552 | 0.66", "1.0 | 0.49 | 0.4 | 0.2 | -0.4 | -0.4 | 2.553 | 0.62", "2.5 | 1.28 | 2.4 | 0.4 | -1.0 | -1.0 | 2.556 | 0.56", "5.0 | 2.77 | 10.2 | 0.9 | -2.0 | -2.0 | 2.562 | 0.45", "7.5 | 4.48 | 23.9 | 1.4 | -2.9 | -2.9 | 2.569 | 0.32", "10.0 | 6.3 | 44.0 | 1.9 | -3.8 | -3.8 | 2.578 | 0.16", "12.5 | 8.27 | 70.6 | 2.4 | -4.6 | -4.6 | 2.588 | 0.0", "15.0 | 10.3 | 104.1 | 3.0 | -5.3 | -5.3 | 2.6 | 0.0", "17.5 | 12.4 | 144.4 | 3.7 | -6.1 | -6.1 | 2.613 | 0.0", "20.0 | 14.3 | 191.0 | 4.4 | -6.7 | -6.7 | 2.627 | 0.0", "22.5 | 15.9 | 243.0 | 5.0 | -7.4 | -7.4 | 2.642 | 0.0", "25.0 | 17.1 | 299.1 | 5.3 | -8.2 | -8.2 | 2.655 | 0.0", "27.5 | 17.8 | 357.3 | 5.5 | -9.0 | -9.0 | 2.669 | 0.0", "30.0 | 18.1 | 416.2 | 5.4 | -10.0 | -10.0 | 2.681 | 0.0", "31.2 | 17.7 | 445.0 | 5.0 | -10.6 | -10.6 | 2.685 | 0.0", "32.5 | 17.1 | 472.5 | 4.5 | -11.2 | -11.2 | 2.689 | 0.0"]}, "tests_of_stability_r2SCAN": {"columns": ["strain_percent", "lowest_phonon", "stiffness_of_the_softest_long_wave_GPa"], "rows": ["17.5 | 0.94 THz at q = (0, 0.5, -0.5) | -0.4", "20.0 | 0.73 THz at q = (0, 0.5, -0.5) | -2.0", "22.5 | 0.62 THz at q = (0, 0.5, -0.5) | -3.4", "25.0 | 0.06i THz at q = (0, 0.5, -0.5) | -4.6", "27.5 | 0.39i THz at q = (0, 0.5, -0.5) | -5.4"]}, "path_PBEsol_strain_percent_and_stress_GPa": "0.0 0.02; 1.0 0.45; 2.5 1.18; 5.0 2.53; 7.5 4.1; 10.0 5.8; 12.5 7.63; 15.0 9.42; 17.5 11.1; 20.0 12.6; 22.5 13.6; 25.0 14.2; 26.5 14.5; 27.5 14.4; 28.7 13.9; 30.0 13.1", "path_RPBE_strain_percent_and_stress_GPa": "0.0 0.0; 1.0 0.44; 2.5 1.13; 5.0 2.45; 7.5 3.91; 10.0 5.46; 12.5 7.13; 15.0 8.79; 17.5 10.4; 20.0 11.8; 22.5 13.0; 25.0 13.7; 27.5 14.0; 30.0 13.7", "at_the_highest_stress_r2SCAN": {"space_group": "I-4m2 (119)", "stresses_xx_yy_zz_yz_xz_xy_GPa_tension_positive": [0.0, 0.0, 18.1, 0.0, 0.0, 0.0], "bonds_in_the_cell_with_their_lengths_unstrained_and_here_ang": ["4 In–As: 2.55 to 2.68"], "structure": {"cell_ang": [[2.653, 2.653, 0.0], [0.0, 2.653, 3.831], [2.653, 0.0, 3.831]], "atoms_ang": ["In 0.000 0.000 0.000", "As 1.326 1.326 1.915"]}}, "gaps_there_on_HSE06's_mesh_eV": {"HSE06": 0.0, "r2SCAN": 0.0}, "run_times": ["r²SCAN relaxation of the crystal, in VASP, 2 runs (2 atoms): 173 to 198 s each on 16 vCPUs (AMD EPYC).", "r²SCAN relaxations along the path, in VASP (2 atoms): 982 s on 16 vCPUs (Intel Xeon).", "r²SCAN single point at the peak, and a trial of moments, in VASP (2 atoms): 182 s on 16 vCPUs (AMD EPYC).", "HSE06 single point at the peak, in VASP (2 atoms): 607 s on 32 vCPUs (Intel Xeon).", "r²SCAN single point at the peak, in VASP (2 atoms): 21 s on 16 vCPUs (AMD EPYC).", "r²SCAN phonons and stiffness of the unstrained crystal, in VASP (32 atoms): 4,674 s on 32 vCPUs (AMD EPYC).", "r²SCAN phonons and stiffness of the strained crystal, in VASP, 5 runs (32 atoms): 5,529 to 6,583 s each on 32 vCPUs (AMD EPYC).", "PBEsol relaxation of the crystal, in VASP (2 atoms): 55 s on 16 vCPUs (AMD EPYC).", "PBEsol relaxations along the path, in VASP (2 atoms): 523 s on 16 vCPUs (Intel Xeon).", "RPBE relaxation of the crystal, in VASP (2 atoms): 65 s on 16 vCPUs (AMD EPYC).", "RPBE relaxations along the path, in VASP (2 atoms): 591 s on 16 vCPUs (AMD EPYC)."]}